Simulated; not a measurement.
{"film": "amorphous In–Ga oxide (In:Ga = 1:5)", "defect": "one added F", "series": "Added F atoms in amorphous In–Ga oxide (In:Ga = 1:5), from site to site", "method": "Plane-wave PAW DFT in our DFT code, at the one k-point (¼, ¼, ¼) and at the film's own fixed lattice. r²SCAN found the structures, with the middle of a smooth cutoff at 330 eV in the searches and then at 540 eV. HSE06, DD-PBE0 and HISS are single points at those structures, at 510 eV. DD-PBE0 has 1/ε∞ = 0.298 of exact exchange, by the film's calculated ε∞, and HISS is a double range-separated hybrid. An even number of electrons was relaxed without spin, and then tested for a lower magnetic state in r²SCAN, but not in the hybrids. \"HSE06, relaxed\" is no single point, but has each structure converged again in HSE06. At each charge DFT relaxed starting structures about the site. Where a first round of those gave a form of the wanted sort, with an even number of electrons, a learned potential proposed more. The lowest form of that sort was taken, which needn't be the lowest in the cell. Where hops were searched, it then settled, step by step, into any lower minimum that it reaches with its charge kept, either over less than 0.2 eV or, if that minimum is no hop away, by a way no higher than its lowest hop. The film wasn't annealed about it. Only the ion F⁻ was searched, between the film's atoms or in the place of an O that it pushes out. The first starts lay within about 3.5 Å of the chosen O, and were followed wherever they relaxed to. A hop moves the defect by over 1.5 Å, or changes which anions are bonded to each other. It keeps its charge all the way, and in r²SCAN has a barrier back of at least 0.15 eV. Ways on which the charge leaves for a band weren't aimed at, and don't count. A move of under 2.5 Å counts only if the ion both loses a metal and gains one. Changing places with an O was hardly searched. A hop may only cross the void that it's in, and leaving that can take several times as much, so the lowest doesn't show how mobile it is. A hop's barrier is r²SCAN's highest saddle over the start, with no zero-point energy or correction for images. Where it has several, those within 0.1 eV of that one were tested too, and some lower ones, as where its prefactor is large. Its rate adds the waiting time over any of them that lengthens the wait by a quarter or more in some method. An untested one may still be the slowest. A rate is along that one way, and counts no time in any minimum but the start. A hop's end may fall further. A single hop may be undone, so these aren't the activation energies of diffusion. Climbing-image nudged elastic bands (NEBs) ran towards the likeliest neighbouring minima. A saddle was sought at each hump, and any that converged was relaxed down both sides, until saddles, or NEBs with no hump, joined the two ends, or a few rounds had run. The lowest hops found are given, with each sort of end in turn. Rates are from harmonic transition-state theory with quantum modes and no thermal expansion, times Skodje and Truhlar's tunnelling factor for a parabolic barrier. A prefactor is one saddle's rate divided by exp(−barrier/kT), so it includes the zero-point energy, which the barrier leaves out. Every method's rate has r²SCAN's prefactor, in which any other mode within 15 cm⁻¹ of zero counts as 15. The modes are the whole cell's, at the lower cutoff. Structures and charges are r²SCAN's. A way that was still unjoined after a few rounds of NEBs was dropped, unless those put it under every joined hop, in which case more were run. In, Ga and Zn count as bonded to O, F or N within 2.65, 2.35 and 2.5 Å, and to Cl within 0.35 more. Two anions are bonded within 2.1 Å, or 2.3 with Cl. A metal's count of O leaves out an added O₂. Its bond to O is broken or made if it passes that length by 0.15 Å on both sides.", "film's_making": "The film is modelled by 8 cubic, periodic and stoichiometric cells of 180 atoms, with no surface and no hydrogen of their own. A learned potential cooled each from a melt, at 10 K/ps from 1,900 to 700 K, at no pressure. r²SCAN relaxed the cells to zero pressure, though a cube keeps a shear stress of about 1 GPa, and aged them: it put a vacancy (neutral, and +2) or a proton at each O, or a hydride beside each metal atom, relaxed, undid that and relaxed again, and kept any form that was over 0.04 eV lower with no O–O or metal–metal bond. A wider search can still find lower ones. A sputtered or ALD film isn't made so, and its structure may differ.", "known_errors": "At 14 sites of seven such defects in two compositions, r²SCAN's search was repeated with about twice the starts and paths. Two, of F and Cl in an O's place, found lower starts and hadn't ended. Of the others' 14 lowest barriers, eight stayed within 0.05 eV, and six fell, by 3 to 23%, so a lower hop is often missed. Converged again in cells four times as large, in r²SCAN at the lower cutoff, 13 barriers moved by 0.06 eV (root mean square; 4% of their mean), and one of them by about 20%. Another, which moves 26 atoms, didn't converge there. At the same structures, 94 r²SCAN barriers, none of them O₂'s, differed in VASP by 0.05 eV (root mean square; 4% of their mean), and the oxide ion's by 9%. Against the RPA at the same structures, 131 barriers of F, Cl, N₂ and the oxide ion differed by 8% in r²SCAN, 4% in HSE06, 5% in DD-PBE0 and 14% in HISS (root mean squares, over their mean of 1.3 eV). These defects' prefactors weren't tested, and nor was the harmonic approximation.", "lab_check": "We know of no measured barrier or rate that is surely this defect's, so these values are unchecked.", "cell": {"atoms": "In12 Ga60 O108", "side_Å": 12.98, "film's_density_g/cm³": 5.5}, "site": "cell 2, site 98, an O that was chosen at random, apart from its cell's others", "charges": [{"charge": "−1", "start": {"it_is": "a fluoride ion", "its_anions": [{"atom": "F", "its_metals_(and_how_many_O_each_has)": "In at 2.15 Å (6 O), In at 2.30 Å (6 O)", "Bader_charge_e": -0.8}]}, "search": "21 relaxations at neighbouring places, 16 NEBs and 22 saddles, some of which may be the same", "hops": [{"hop": "F moves to another place", "its_move_Å": 2.1, "its_metals": {"kept": "none", "lost": "In2", "gained": "InGa"}, "saddles_on_the_way": 1, "film's_change": {"furthest_move": "F by 2.10 Å", "move_over_0.5_Å": "1 F, 6 O and 2 Ga", "bonds_broken": "1 In–O and 3 Ga–O", "bonds_made": "1 In–O and 5 Ga–O"}, "saddle": {"its_unstable_mode_moves_most": "F", "its_anions": [{"atom": "F", "its_metals_(and_how_many_O_each_has)": "Ga at 1.88 Å (3 O), In at 2.57 Å (6 O)", "Bader_charge_e": -0.79}], "atoms_within_3.5_Å_of_the_moving_F_xyz": "F 0.00 0.00 0.00; Ga 1.50 1.12 -0.15; O 2.43 -0.51 0.10; In 1.21 -1.91 -1.21; O -1.39 -0.07 -2.16; In -2.35 -1.16 -0.70; O -0.31 2.48 -1.13; O -0.70 -2.66 -0.37; O -2.80 0.95 -0.15; O 1.89 1.91 1.43; O 1.13 -0.41 2.84; O -0.76 2.29 2.00; Ga -1.83 1.75 -1.88; Ga 2.27 -1.47 1.69; Ga 0.64 1.39 2.81; O 2.25 2.01 -1.60; O 2.28 -0.59 -2.53", "imaginary_wavenumber_cm⁻¹": 92}, "end": {"it_is": "a fluoride ion", "its_anions": [{"atom": "F", "its_metals_(and_how_many_O_each_has)": "Ga at 1.95 Å (4 O), In at 2.33 Å (5 O)", "Bader_charge_e": -0.8}]}, "end_over_the_start_eV": {"r²SCAN": -0.09, "HSE06": -0.2, "DD-PBE0": -0.25, "HISS": -0.35, "HSE06, relaxed": -0.21}, "barrier_eV": {"r²SCAN": 0.72, "HSE06": 0.68, "DD-PBE0": 0.66, "HISS": 0.66, "HSE06, relaxed": 0.66}, "barrier's_range_across_methods": {"eV": 0.06, "percent_of_their_mean": 9}, "zero-point_change_eV": 0.0, "rates": {"100 °C": {"prefactor_THz": 18.0, "log10_of_the_rate_per_second": {"r²SCAN": 3.6, "HSE06": 4.1, "DD-PBE0": 4.3, "HISS": 4.4, "HSE06, relaxed": 4.3}, "range_in_decades": 0.8}, "250 °C": {"prefactor_THz": 21.0, "log10_of_the_rate_per_second": {"r²SCAN": 6.4, "HSE06": 6.8, "DD-PBE0": 6.9, "HISS": 7.0, "HSE06, relaxed": 6.9}, "range_in_decades": 0.6}, "400 °C": {"prefactor_THz": 22.0, "log10_of_the_rate_per_second": {"r²SCAN": 8.0, "HSE06": 8.3, "DD-PBE0": 8.4, "HISS": 8.4, "HSE06, relaxed": 8.4}, "range_in_decades": 0.4}}}, {"hop": "F moves to another place", "its_move_Å": 3.35, "its_metals": {"kept": "none", "lost": "In2", "gained": "Ga2"}, "saddles_on_the_way": 1, "film's_change": {"furthest_move": "F by 3.35 Å", "move_over_0.5_Å": "1 F, 1 O and 1 Ga", "bonds_broken": "1 Ga–O", "bonds_made": "1 Ga–O"}, "saddle": {"its_unstable_mode_moves_most": "F", "its_anions": [{"atom": "F", "its_metals_(and_how_many_O_each_has)": "Ga at 1.80 Å (3 O)", "Bader_charge_e": -0.79}], "atoms_within_3.5_Å_of_the_moving_F_xyz": "F 0.00 0.00 0.00; Ga 1.79 0.23 -0.04; O -1.10 -0.99 -2.10; O 2.10 -1.56 0.11; O -0.55 1.42 2.12; O -2.61 0.06 -0.20; Ga -1.72 0.81 -1.92; O -0.32 1.99 -1.88; O 2.26 0.94 1.56; O 2.34 1.19 -1.51; Ga 0.88 0.50 2.87; In -2.13 -2.07 -0.70; In -2.41 0.63 1.91; O 1.32 -1.32 2.88; In 1.41 -2.86 -1.40; Ga 0.21 3.37 -0.87", "imaginary_wavenumber_cm⁻¹": 43}, "end": {"it_is": "a fluoride ion", "its_anions": [{"atom": "F", "its_metals_(and_how_many_O_each_has)": "Ga at 1.87 Å (3 O), Ga at 1.94 Å (4 O)", "Bader_charge_e": -0.79}]}, "end_over_the_start_eV": {"r²SCAN": 0.61, "HSE06": 0.51, "DD-PBE0": 0.46, "HISS": 0.41, "HSE06, relaxed": 0.51}, "barrier_eV": {"r²SCAN": 0.84, "HSE06": 0.71, "DD-PBE0": 0.66, "HISS": 0.57}, "barrier's_range_across_methods": {"eV": 0.28, "percent_of_their_mean": 40}, "zero-point_change_eV": 0.05, "rates": {"100 °C": {"prefactor_THz": 1.2, "log10_of_the_rate_per_second": {"r²SCAN": 0.7, "HSE06": 2.4, "DD-PBE0": 3.2, "HISS": 4.4}, "range_in_decades": 3.7}, "250 °C": {"prefactor_THz": 1.8, "log10_of_the_rate_per_second": {"r²SCAN": 4.1, "HSE06": 5.4, "DD-PBE0": 5.9, "HISS": 6.8}, "range_in_decades": 2.7}, "400 °C": {"prefactor_THz": 2.0, "log10_of_the_rate_per_second": {"r²SCAN": 6.0, "HSE06": 7.0, "DD-PBE0": 7.4, "HISS": 8.1}, "range_in_decades": 2.1}}, "notes": ["At the saddle, relaxing in HSE06 led to another structure, with a move of 0.8 Å, so that has no value."]}], "barriers_of_the_other_hops_that_were_found,_in_r²SCAN_at_the_lower_cutoff_eV": [1.59, 1.82, 1.88, 2.18, 2.21]}], "note_on_the_runs": "A run of rough relaxations has up to four, with the time of all and the steps of the longest.", "run_times": ["rough r²SCAN relaxations of a search, in our DFT code, 6 runs (181 atoms): 268 to 1,531 s each on 4 vCPUs (AMD EPYC, AMD EPYC 9755, Intel Xeon).", "rough r²SCAN bands, with their saddles and descents, in our DFT code, 16 runs (181 atoms): 211 to 3,860 s each on 4 vCPUs (AMD EPYC, AMD EPYC 9755, Intel Xeon).", "r²SCAN saddle search and single point, in our DFT code, 2 runs (181 atoms): 360 to 406 s each on 8 vCPUs (AMD EPYC 9755).", "single points in HSE06, DD-PBE0, HISS, with the search for lower states, in our DFT code, 4 runs (181 atoms): 41 to 49 s each on one H100.", "HSE06 saddle search and single point, in our DFT code, 2 runs (181 atoms): 29 to 108 s each on one H100.", "r²SCAN relaxation and single point, in our DFT code, 2 runs (181 atoms): 249 to 267 s each on 8 vCPUs (AMD EPYC 9755).", "HSE06 relaxation and single point, in our DFT code, 2 runs (181 atoms): 22 to 23 s each on one H100.", "the whole cell's rough r²SCAN force constants, by finite differences, in our DFT code, 3 runs (181 atoms): 230 to 248 s each on one H100."]}